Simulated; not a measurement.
{"material": "Cmcm YGe₃(001) on F-43m BAs(111)B", "family": "metals on semiconductors and insulators", "design": {"substrate": "BAs", "film": "YGe3", "fit": 1}, "method": "One abrupt interface between two stoichiometric slabs in vacuum, at 0 K, with the film strained to the substrate. Indices are on the axes of each space group's standard setting. Each crystal was relaxed beforehand in r²SCAN+rVV10 in VASP. The learned potential PET-MAD ranked its faces and endings, and with D3 chose the arrangement, and but for magnetic metals and some other magnets set the film's thinning and inner displacements and each slab's far face, which DFT holds as they are. r²SCAN+rVV10 in our DFT code (PAW, 480 eV, dipole correction) relaxed up to 6 Å on each side of the interface, and the same atoms of each slab alone, for up to three pairs of endings. The values are those of the pair with the highest work of separation less the cost of its two cuts, which is the potential's less what the bare slabs gain in DFT. Band edges are those of the unstrained bulk crystals in HSE06, plus any spin–orbit shift from r²SCAN in VASP, lined up by the atoms' potentials in each slab's middle, and followed to the interface along any field there.", "check_against_measurements": {"summary": "The barriers were compared with published measurements on 249 pairs, whatever face was measured and with a pair's two barriers related by its measured gap, and were 0.45 eV off for electrons and 0.53 for holes (root mean square), with the largest misses on wide gaps. Their differences between two substrates under one metal beat predicting none, though for electrons only narrowly without the gaps of over 5 eV, but those between two metals on one substrate didn't: they were 0.44 eV off against 0.38, though 70% of those measured at 0.2 eV or more had the right sign. The works were compared with those of 62 pairs, mostly from liquid drops on ceramics or glass and then raised by 28% (the median by which the solid metals' calculated surface energies exceed their liquids' measured surface tensions), and were 0.76 J/m² too high on average, most of all on nitrides, SiC and diamond, and their differences were worse than predicting none (1.04 against 0.54 J/m²). The dipole is unchecked. Where two metals' barriers were calculated to differ by 0.65 eV or more, the measured difference was typically a third of that, so a ranking of metals is the calculation's, and may not hold in real contacts. The 25 electron barriers that were calculated at 0.6 eV or less, with 1.5 eV or more for holes, were 0.5 eV too low on average. About a fifth of the library was added after this comparison: most of its magnets, ordered alloys and semimetals, every crystal of over 24 atoms, and those with Pr, Nd or a noble gas. Eleven electron barriers with those metals, seven of them Cr's, were then 0.77 eV off, or 0.43 without Cr on BN, which was 2.2 eV too low. Three more were stopped unfinished.", "properties": {"electron barrier": {"bar": "missed, with an error in a change of substrate of 0.63 eV, against a bar of 0.40 and 1.31 for predicting no change", "least_change_taken_as_resolved": "0.65 eV"}, "hole barrier": {"bar": "missed, with an error in a change of substrate of 0.80 eV, against a bar of 0.40 and 1.71 for predicting no change", "least_change_taken_as_resolved": "0.8 eV"}}, "failed": {"a barrier's change between two metals on one substrate": "an error of 0.44 eV, against a bar of 0.40 and 0.38 for predicting no change", "work of separation": "an error in a change of 1.04 J/m², against a bar of 0.45 and 0.54 for predicting no change"}}, "known_limit": "Against measurements of liquid metals on crystals with a gap, this method's works of separation did worse than predicting no change. They are those of ideal, clean faces, and can be many times the measured ones, above all on diamond, SiC and nitrides. Our DFT code often warns that a k-mesh, which is shifted off Γ, lacks the crystal's symmetry. For 107 bulk crystals with that warning, the HSE06 gaps were within 0.1 eV of VASP's. Its effect on the slabs is untested.", "warnings": ["Nothing tests how far the two crystals would react in time, or whether this interface could be grown. Other faces, endings or oxygen contents can give very different values."], "caution": "Some of these results are doubtful; see the notes after them.", "substrate": {"formula": "BAs", "space_group": "F-43m", "lattice_lengths_A": [4.78, 4.78, 4.78], "face": "(111)B", "cells_in_the_ending": 4, "outer_planes_before_relaxing": "B, As₄ at 2.1 Å, B₄ at 2.8 Å", "on_the_relaxed_bare_face": "each element's outermost atom lies at a depth of 0.0 Å for B and 0.5 Å for As", "hse06_gap_eV": 1.75, "r2scan_rvv10_gap_without_spin_orbit_coupling_eV": 1.34, "spin_orbit_coupling_included": true, "bare_ionisation_energy_eV": 5.31, "bare_electron_affinity_eV": 3.56}, "film": {"formula": "YGe3", "space_group": "Cmcm", "lattice_lengths_A": [3.998, 21.045, 3.886], "face": "(001)", "cells_in_the_ending": 1, "outer_planes_before_relaxing": "YGe₃, YGe₃ at 1.9 Å", "on_the_relaxed_bare_face": "each element's outermost atom lies at a depth of 0.0 Å for Ge and 0.0 Å for Y", "note": "The lattice lengths are the unstrained crystal's, and the bare levels the strained film's.", "bare_work_function_eV": 4.0}, "fit": "3 cells of YGe₃(001) on 12 of BAs(111)B, with [310] along [1-21], in 118.7 Å² and 264 atoms; the film is strained by −2.4% and −3.6% in the plane and +2.1% along its normal", "values": {"electron_barrier_eV": 1.57, "hole_barrier_eV": 0.18, "work_of_separation_J_per_m2": 1.79, "shortest_distance_across_A": 2.0, "interface_dipole_eV": -1.14}, "standard_errors": {"electron_barrier_eV": 0.06, "hole_barrier_eV": 0.06, "interface_dipole_eV": 0.06}, "definitions": {"electron_barrier_eV": "The substrate's conduction edge less the Fermi level.", "hole_barrier_eV": "The Fermi level less the substrate's valence edge.", "work_of_separation_J_per_m2": "The energy to part the interface into two relaxed slabs, with the film still strained.", "shortest_distance_across_A": "The shortest distance between an atom of the substrate and one of the film.", "interface_dipole_eV": "How far joining raises the film's levels against the substrate's, from where a common vacuum level puts them.", "standard_errors": "Rough allowances for tied endings, a field in a slab, charge in r²SCAN's bands or a semimetal's gap on the k-mesh. They aren't statistical, and leave out the method's own error."}, "search": ["the learned potential PET-MAD, with D3's dispersion, relaxed 32 placings of 2 pairs of endings, and has a work of separation of 1.98 J/m² for this one", "BAs(111)B is made neutral by a partly filled outer plane, and ends, before relaxing and in 4 cells of its face, in B, As₄ at 2.1 Å, B₄ at 2.8 Å", "YGe₃ ends, before relaxing and in one cell of its face, in YGe₃, YGe₃ at 1.9 Å"], "other_endings": ["in the same DFT with BAs ending in As₃, B₄ at 0.7 Å, As₄ at 2.8 Å, which ranks 0.41 J/m² behind: electron barrier 1.27 eV, hole barrier 0.48 eV, dipole −1.48 eV and work of separation 1.18 J/m², with a bare ionisation energy of 5.96 eV for BAs and Ge–As nearest across (its joined cell's furthest atom, of B, moved 0.94 Å; less sure, for states deep in a bare slab's gap)"], "bonding": "shortest distance across 2.00 Å (Ge–B, the film's atom first); contacts within 1.17 times their covalent radii and 0.7 Å of both atoms' shortest: Ge–B 5.9 per nm² at 2.00–2.19 Å, Y–B 1.7 per nm² at 2.49–2.50 Å, Ge–As 5.1 per nm² at 2.51–2.63 Å, Y–As 2.5 per nm² at 2.91–3.07 Å", "structure": {"cell_A": [[0.0, 11.71, 0.0], [-10.141, -5.855, 0.0], [0.0, 0.0, 46.08]], "symbols": "B B B As As As As B B B B As As As As B B B B As As As As B B B B As As As As B B B B As As As As B B B B As As As As B B B B As As As As B B B B As As As As B B B B As As As As B B B B As As As As B B B B As As As As B B B B As As As As B B B B As As As As B B B B As As As As B B B B As As As As B B B B As As As As B B B B As As As As B B B B As As As As B B B B As As As As B B B B As As As As B B B B As As As As B B B B As As As As B B B B As As As As B B B B As As As As B Y Ge Ge Ge Y Ge Ge Ge Y Ge Ge Ge Y Ge Ge Ge Y Ge Ge Ge Y Ge Ge Ge Y Ge Ge Ge Y Ge Ge Ge Y Ge Ge Ge Y Ge Ge Ge Y Ge Ge Ge Y Ge Ge Ge Y Ge Ge Ge Y Ge Ge Ge Y Ge Ge Ge Y Ge Ge Ge Y Ge Ge Ge Y Ge Ge Ge", "substrate_atoms": 192, "positions_from_the_learned_potential_A": [[-6.69, 3.87, 6.83], [-5.07, 1.06, 6.83], [-3.44, 3.87, 6.83], [-3.27, 1.89, 6.97], [-5.07, 5.02, 6.97], [-6.87, 1.89, 6.97], [-8.45, 4.88, 7.03], [-5.07, 4.89, 9.12], [-3.37, 1.95, 9.12], [-8.45, 4.88, 9.18], [-6.76, 1.95, 9.12], [-8.45, 2.93, 9.83], [-6.76, 0.0, 9.83], [-5.07, 2.93, 9.81], [-3.37, 0.0, 9.83], [-6.76, 0.0, 11.89], [-8.45, 2.93, 11.89], [-3.38, 0.0, 11.89], [-5.07, 2.93, 11.89], [-6.76, 3.9, 12.58], [-5.07, 0.98, 12.58], [-3.38, 3.9, 12.58], [-1.69, 0.98, 12.58], [-5.07, 0.98, 14.65], [-6.76, 3.9, 14.65], [-1.69, 0.98, 14.65], [-3.38, 3.9, 14.65], [-5.07, 4.88, 15.34], [-3.38, 1.95, 15.34], [-8.45, 4.88, 15.34], [-6.76, 1.95, 15.34], [-3.38, 1.95, 17.41], [-5.07, 4.88, 17.41], [-6.76, 1.95, 17.41], [-8.45, 4.88, 17.41], [-6.76, 0.0, 18.1], [-8.45, 2.93, 18.1], [-3.38, 0.0, 18.1], [-5.07, 2.93, 18.1], [-8.45, 2.93, 20.17], [0.0, 0.0, 20.17], [-5.07, 2.93, 20.17], [-6.76, 5.85, 20.17], [-5.07, 0.98, 20.86], [-6.76, 3.9, 20.86], [-1.69, 0.98, 20.86], [-3.38, 3.9, 20.86], [-6.77, 3.9, 22.9], [-5.07, 0.97, 22.92], [-3.38, 3.9, 22.93], [-1.69, 0.98, 22.92], [-3.38, 1.94, 23.62], [-5.08, 4.88, 23.56], [-6.76, 1.95, 23.58], [-8.45, 4.88, 23.59], [-5.1, 4.9, 25.59], [-3.39, 1.93, 25.71], [-8.44, 4.9, 25.64], [-6.76, 1.96, 25.62], [-8.42, 2.95, 26.36], [-0.0, 11.67, 26.39], [-5.09, 2.96, 26.31], [-6.76, 5.86, 26.39], [-5.3, 3.32, 28.3], [-10.07, -1.99, 6.83], [-8.45, -4.8, 6.83], [-6.82, -1.98, 6.83], [-6.65, 7.75, 6.97], [-8.45, -0.84, 6.97], [-0.11, 1.89, 6.97], [-1.69, 4.88, 7.03], [-8.45, -0.97, 9.12], [-6.75, 7.8, 9.12], [-1.69, 4.88, 9.18], [-0.0, 1.95, 9.12], [-1.69, 2.93, 9.83], [-0.0, 0.0, 9.83], [-8.45, -2.92, 9.81], [-6.75, 5.86, 9.83], [0.0, 0.0, 11.89], [-1.69, 2.93, 11.89], [-6.76, 5.85, 11.89], [-8.45, -2.93, 11.89], [-10.14, -1.95, 12.58], [-8.45, 6.83, 12.58], [-6.76, -1.95, 12.58], [-5.07, 6.83, 12.58], [-8.45, 6.83, 14.65], [0.0, 3.9, 14.65], [-5.07, 6.83, 14.65], [-6.76, -1.95, 14.65], [-8.45, -0.98, 15.34], [-6.76, -3.9, 15.34], [-1.69, 4.88, 15.34], [-10.14, -3.9, 15.34], [-6.76, 7.81, 17.41], [-8.45, -0.98, 17.41], [0.0, 1.95, 17.41], [-1.69, 4.88, 17.41], [0.0, 0.0, 18.1], [-1.69, 2.93, 18.1], [-6.76, 5.85, 18.1], [-8.45, -2.93, 18.1], [-1.69, 2.93, 20.17], [-3.38, 5.85, 20.17], [-8.45, -2.93, 20.17], [0.0, 5.85, 20.17], [-8.45, 6.83, 20.86], [0.0, 3.9, 20.86], [-5.07, 6.83, 20.86], [-6.76, -1.95, 20.86], [-0.0, 3.9, 22.93], [-8.46, -4.88, 22.92], [-6.76, -1.95, 22.92], [-5.08, 6.83, 22.91], [-6.77, -3.9, 23.6], [-8.44, -0.97, 23.62], [-0.01, 1.95, 23.63], [-1.69, 4.88, 23.63], [-8.44, -0.98, 25.7], [-6.76, 7.79, 25.66], [-1.69, 4.87, 25.72], [-0.01, 1.92, 25.73], [-1.72, 2.92, 26.39], [-3.42, 5.84, 26.36], [-8.44, -2.94, 26.39], [-10.12, -0.04, 26.44], [-8.49, -2.85, 28.46], [-3.31, 9.72, 6.83], [-1.69, 6.91, 6.83], [-0.06, 9.73, 6.83], [-10.03, 1.89, 6.97], [-1.69, -0.84, 6.97], [-3.49, 7.74, 6.97], [-5.07, -0.97, 7.03], [-1.69, -0.97, 9.12], [-10.13, 1.95, 9.12], [-5.07, -0.97, 9.18], [-3.38, 7.8, 9.12], [-5.07, 8.78, 9.83], [-3.38, 5.86, 9.83], [-1.69, 8.79, 9.81], [-10.13, 0.0, 9.83], [-3.38, 5.85, 11.89], [-5.07, 8.78, 11.89], [-10.14, -0.0, 11.89], [-1.69, 8.78, 11.89], [-3.38, 9.76, 12.58], [-1.69, 6.83, 12.58], [-10.14, 3.9, 12.58], [-8.45, 0.98, 12.58], [-1.69, 6.83, 14.65], [-3.38, 9.76, 14.65], [-8.45, 0.98, 14.65], [0.0, 9.76, 14.65], [-1.69, -0.98, 15.34], [-0.0, 7.81, 15.34], [-5.07, -0.98, 15.34], [-3.38, 7.81, 15.34], [-10.14, 1.95, 17.41], [-1.69, -0.98, 17.41], [-3.38, 7.81, 17.41], [-5.07, -0.98, 17.41], [-3.38, 5.85, 18.1], [-5.07, 8.78, 18.1], [-10.14, -0.0, 18.1], [-1.69, 8.78, 18.1], [-5.07, -2.93, 20.17], [-6.76, -0.0, 20.17], [-1.69, 8.78, 20.17], [-3.38, 0.0, 20.17], [-1.69, 6.83, 20.86], [-3.38, 9.76, 20.86], [-8.45, 0.98, 20.86], [0.0, 9.76, 20.86], [-3.39, 9.75, 22.92], [-1.69, 6.82, 22.93], [-10.14, 3.9, 22.92], [-8.45, 0.97, 22.92], [-10.13, 1.94, 23.62], [-1.69, -0.98, 23.57], [-3.39, 7.79, 23.59], [-5.08, -0.98, 23.63], [-1.69, -0.97, 25.6], [-10.13, 1.92, 25.72], [-5.05, -0.99, 25.72], [-3.41, 7.8, 25.66], [-5.1, -2.94, 26.39], [-6.74, 0.04, 26.37], [-1.7, 8.79, 26.29], [-3.35, -0.04, 26.4], [-1.78, 8.99, 28.26], [-8.43, -2.91, 39.16], [-2.27, 9.82, 39.25], [-1.06, 3.84, 39.08], [-2.26, 5.9, 38.85], [-3.44, 7.94, 37.17], [-9.7, -4.63, 37.14], [-0.66, 7.03, 37.05], [-9.57, -0.92, 37.3], [-8.5, -2.8, 35.15], [-2.21, 9.72, 35.11], [-1.13, 3.95, 34.95], [-2.35, 6.05, 35.06], [-3.49, 7.96, 33.1], [-9.8, -4.52, 33.18], [-0.69, 7.09, 32.97], [-9.62, -0.86, 33.24], [-8.52, -2.77, 31.3], [-2.21, 9.72, 31.14], [-1.07, 4.06, 30.91], [-2.35, 6.13, 31.07], [-3.87, 7.89, 28.97], [-9.67, -4.48, 29.07], [-0.93, 7.46, 29.34], [-9.66, -0.98, 28.94], [-1.67, 0.99, 39.16], [-5.65, 7.86, 39.25], [-4.44, 1.89, 39.08], [-5.64, 3.95, 38.85], [-6.82, 5.98, 37.17], [-2.94, -0.73, 37.14], [-4.04, 5.07, 37.05], [-2.81, 2.98, 37.3], [-1.74, 1.1, 35.15], [-5.59, 7.77, 35.11], [-4.51, 2.0, 34.95], [-5.73, 4.1, 35.06], [-6.82, 6.0, 33.14], [-2.99, -0.64, 33.1], [-4.08, 5.03, 32.97], [-2.76, 3.0, 33.17], [-1.78, 1.1, 30.98], [-5.74, 7.87, 31.15], [-4.54, 2.03, 29.84], [-5.63, 3.92, 31.23], [-6.76, 5.9, 29.28], [-2.81, -0.98, 28.83], [-3.99, 4.97, 28.75], [-2.26, 3.16, 28.85], [-5.05, -0.96, 39.16], [-9.03, 5.91, 39.25], [-7.82, -0.06, 39.08], [-9.02, 2.0, 38.85], [-0.06, 9.89, 37.17], [-6.32, -2.68, 37.14], [-7.42, 3.12, 37.05], [-6.19, 1.03, 37.3], [-5.12, -0.85, 35.15], [-8.97, 5.82, 35.11], [-7.89, 0.05, 34.95], [-9.11, 2.14, 35.06], [-0.05, 9.94, 33.1], [-6.36, -2.54, 33.17], [-7.37, 3.12, 32.96], [-6.25, 0.98, 33.17], [-5.11, -0.81, 30.98], [-8.97, 6.01, 31.18], [-8.07, 0.02, 30.8], [-9.2, 2.17, 31.07], [-9.96, 4.39, 29.07], [-6.48, -2.56, 29.04], [-7.39, 3.05, 28.74], [-6.63, 0.66, 28.83]], "relaxed_positions_A": [[-6.69, 3.87, 6.83], [-5.07, 1.06, 6.83], [-3.44, 3.87, 6.83], [-3.27, 1.89, 6.97], [-5.07, 5.02, 6.97], [-6.87, 1.89, 6.97], [-8.45, 4.88, 7.03], [-5.07, 4.89, 9.12], [-3.37, 1.95, 9.12], [-8.45, 4.88, 9.18], [-6.76, 1.95, 9.12], [-8.45, 2.93, 9.83], [-6.76, 0.0, 9.83], [-5.07, 2.93, 9.81], [-3.37, 0.0, 9.83], [-6.76, 0.0, 11.89], [-8.45, 2.93, 11.89], [-3.38, 0.0, 11.89], [-5.07, 2.93, 11.89], [-6.76, 3.9, 12.58], [-5.07, 0.98, 12.58], [-3.38, 3.9, 12.58], [-1.69, 0.98, 12.58], [-5.07, 0.98, 14.65], [-6.76, 3.9, 14.65], [-1.69, 0.98, 14.65], [-3.38, 3.9, 14.65], [-5.07, 4.88, 15.34], [-3.38, 1.95, 15.34], [-8.45, 4.88, 15.34], [-6.76, 1.95, 15.34], [-3.38, 1.95, 17.41], [-5.07, 4.88, 17.41], [-6.76, 1.95, 17.41], [-8.45, 4.88, 17.41], [-6.76, 0.0, 18.1], [-8.45, 2.93, 18.1], [-3.38, 0.0, 18.1], [-5.07, 2.93, 18.1], [-8.45, 2.93, 20.17], [0.0, 0.0, 20.17], [-5.07, 2.93, 20.17], [-6.76, 5.85, 20.17], [-5.07, 0.98, 20.86], [-6.76, 3.9, 20.86], [-1.69, 0.98, 20.86], [-3.38, 3.9, 20.86], [-6.75, 3.9, 22.9], [-5.05, 0.96, 22.93], [-3.37, 3.89, 22.93], [-1.68, 0.98, 22.93], [-3.37, 1.94, 23.64], [-5.06, 4.88, 23.58], [-6.74, 1.95, 23.59], [-8.44, 4.88, 23.59], [-5.07, 4.89, 25.61], [-3.36, 1.94, 25.76], [-8.42, 4.9, 25.62], [-6.73, 1.96, 25.64], [-8.4, 2.96, 26.33], [0.02, 11.62, 26.43], [-5.06, 2.96, 26.36], [-6.74, 5.85, 26.38], [-5.28, 3.39, 28.37], [-10.07, -1.99, 6.83], [-8.45, -4.8, 6.83], [-6.82, -1.98, 6.83], [-6.65, 7.75, 6.97], [-8.45, -0.84, 6.97], [-0.11, 1.89, 6.97], [-1.69, 4.88, 7.03], [-8.45, -0.97, 9.12], [-6.75, 7.8, 9.12], [-1.69, 4.88, 9.18], [-0.0, 1.95, 9.12], [-1.69, 2.93, 9.83], [-0.0, 0.0, 9.83], [-8.45, -2.92, 9.81], [-6.75, 5.86, 9.83], [0.0, 0.0, 11.89], [-1.69, 2.93, 11.89], [-6.76, 5.85, 11.89], [-8.45, -2.93, 11.89], [-10.14, -1.95, 12.58], [-8.45, 6.83, 12.58], [-6.76, -1.95, 12.58], [-5.07, 6.83, 12.58], [-8.45, 6.83, 14.65], [0.0, 3.9, 14.65], [-5.07, 6.83, 14.65], [-6.76, -1.95, 14.65], [-8.45, -0.98, 15.34], [-6.76, -3.9, 15.34], [-1.69, 4.88, 15.34], [-10.14, -3.9, 15.34], [-6.76, 7.81, 17.41], [-8.45, -0.98, 17.41], [0.0, 1.95, 17.41], [-1.69, 4.88, 17.41], [0.0, 0.0, 18.1], [-1.69, 2.93, 18.1], [-6.76, 5.85, 18.1], [-8.45, -2.93, 18.1], [-1.69, 2.93, 20.17], [-3.38, 5.85, 20.17], [-8.45, -2.93, 20.17], [0.0, 5.85, 20.17], [-8.45, 6.83, 20.86], [0.0, 3.9, 20.86], [-5.07, 6.83, 20.86], [-6.76, -1.95, 20.86], [0.02, 3.89, 22.95], [-8.44, -4.88, 22.92], [-6.74, -1.96, 22.92], [-5.07, 6.83, 22.91], [-6.75, -3.9, 23.61], [-8.42, -0.99, 23.64], [0.01, 1.94, 23.65], [-1.68, 4.87, 23.61], [-8.4, -1.0, 25.74], [-6.72, 7.79, 25.66], [-1.67, 4.86, 25.68], [0.02, 1.9, 25.76], [-1.68, 2.93, 26.42], [-3.38, 5.84, 26.34], [-8.41, -2.98, 26.42], [-10.09, -0.05, 26.37], [-8.29, -3.25, 28.47], [-3.31, 9.72, 6.83], [-1.69, 6.91, 6.83], [-0.06, 9.73, 6.83], [-10.03, 1.89, 6.97], [-1.69, -0.84, 6.97], [-3.49, 7.74, 6.97], [-5.07, -0.97, 7.03], [-1.69, -0.97, 9.12], [-10.13, 1.95, 9.12], [-5.07, -0.97, 9.18], [-3.38, 7.8, 9.12], [-5.07, 8.78, 9.83], [-3.38, 5.86, 9.83], [-1.69, 8.79, 9.81], [-10.13, 0.0, 9.83], [-3.38, 5.85, 11.89], [-5.07, 8.78, 11.89], [-10.14, 0.0, 11.89], [-1.69, 8.78, 11.89], [-3.38, 9.76, 12.58], [-1.69, 6.83, 12.58], [-10.14, 3.9, 12.58], [-8.45, 0.98, 12.58], [-1.69, 6.83, 14.65], [-3.38, 9.76, 14.65], [-8.45, 0.98, 14.65], [0.0, 9.76, 14.65], [-1.69, -0.98, 15.34], [0.0, 7.81, 15.34], [-5.07, -0.98, 15.34], [-3.38, 7.81, 15.34], [-10.14, 1.95, 17.41], [-1.69, -0.98, 17.41], [-3.38, 7.81, 17.41], [-5.07, -0.98, 17.41], [-3.38, 5.85, 18.1], [-5.07, 8.78, 18.1], [-10.14, 0.0, 18.1], [-1.69, 8.78, 18.1], [-5.07, -2.93, 20.17], [-6.76, 0.0, 20.17], [-1.69, 8.78, 20.17], [-3.38, 0.0, 20.17], [-1.69, 6.83, 20.86], [-3.38, 9.76, 20.86], [-8.45, 0.98, 20.86], [0.0, 9.76, 20.86], [-3.38, 9.75, 22.92], [-1.68, 6.82, 22.92], [-10.13, 3.89, 22.92], [-8.43, 0.96, 22.93], [-10.12, 1.94, 23.63], [-1.68, -0.98, 23.58], [-3.38, 7.79, 23.58], [-5.06, -0.98, 23.64], [-1.66, -0.98, 25.61], [-10.1, 1.93, 25.73], [-5.04, -1.0, 25.75], [-3.39, 7.79, 25.63], [-5.05, -2.97, 26.43], [-6.72, 0.05, 26.42], [-1.69, 8.77, 26.28], [-3.33, -0.05, 26.4], [-1.85, 9.02, 28.26], [-8.61, -2.81, 39.23], [-2.44, 9.91, 39.32], [-1.24, 3.94, 39.15], [-2.44, 6.0, 38.92], [-3.61, 8.04, 37.25], [-9.87, -4.53, 37.22], [-0.84, 7.12, 37.13], [-9.75, -0.82, 37.37], [-8.68, -2.7, 35.23], [-2.39, 9.82, 35.19], [-1.31, 4.05, 35.02], [-2.53, 6.15, 35.13], [-3.67, 8.07, 33.18], [-9.98, -4.4, 33.24], [-0.85, 7.22, 33.08], [-9.8, -0.75, 33.3], [-8.72, -2.65, 31.3], [-2.4, 9.87, 31.21], [-1.37, 4.09, 31.56], [-2.55, 6.25, 31.13], [-3.98, 8.03, 29.11], [-9.78, -4.42, 29.19], [-1.04, 7.5, 29.41], [-10.18, -0.51, 28.83], [-1.85, 1.09, 39.23], [-5.82, 7.96, 39.32], [-4.62, 1.99, 39.15], [-5.82, 4.05, 38.92], [-6.99, 6.08, 37.25], [-3.11, -0.63, 37.22], [-4.22, 5.17, 37.13], [-2.99, 3.08, 37.37], [-1.92, 1.2, 35.23], [-5.77, 7.87, 35.19], [-4.69, 2.1, 35.02], [-5.91, 4.19, 35.13], [-7.01, 6.11, 33.24], [-3.18, -0.52, 33.16], [-4.29, 5.14, 33.06], [-2.99, 3.1, 33.28], [-1.9, 1.25, 31.02], [-5.89, 7.92, 31.27], [-4.63, 2.1, 29.95], [-5.84, 3.99, 31.3], [-6.85, 5.99, 29.28], [-2.85, -0.91, 28.83], [-3.99, 5.09, 28.74], [-1.93, 3.56, 28.89], [-5.23, -0.86, 39.23], [-9.2, 6.01, 39.32], [-8.0, 0.04, 39.15], [-9.2, 2.1, 38.92], [-0.23, 9.99, 37.25], [-6.49, -2.58, 37.22], [-7.6, 3.22, 37.13], [-6.37, 1.13, 37.37], [-5.3, -0.75, 35.23], [-9.15, 5.92, 35.19], [-8.07, 0.15, 35.02], [-9.29, 2.24, 35.13], [-0.22, 10.07, 33.17], [-6.55, -2.44, 33.23], [-7.56, 3.21, 33.04], [-6.41, 1.1, 33.28], [-5.34, -0.69, 31.08], [-9.09, 6.07, 31.27], [-8.33, 0.08, 30.66], [-9.38, 2.25, 31.18], [-10.07, 4.44, 29.2], [-6.6, -2.47, 29.22], [-7.44, 3.21, 28.7], [-6.72, 0.85, 28.89]], "largest_force_eV_per_A": 0.029}, "notes_on_the_results": {"warnings": ["The slab of BAs carries a field, by which its levels are put 0.41 eV higher at the interface than in its middle. The values are less sure for that.", "Alone, the slab of BAs has states deep in its gap, as a face that isn't fully reconstructed does. Its bare levels, the dipole and the work may therefore be far from a real surface's, and so may the line-up where the crystals hardly bond.", "The joined cell has rearranged, moving an atom of Ge in YGe₃ by 1.3 Å, and another search could end elsewhere.", "The crystals have begun to react or mix, and the values include that. These atoms have lost at least half of their shortest bonds to their own crystal, and are bonded to the other: 1 Ge of YGe₃ (from Ge to B).", "Alone, the slab of BAs has rearranged, moving an atom of B by 2.4 Å. Its bare levels are that slab's, and the work is measured against it."]}, "run_times": ["structure search with the learned potential PET-MAD and D3 (264 atoms): 731 s on 16 vCPUs (AMD EPYC).", "r²SCAN+rVV10 potentials and edges of a bulk crystal in our DFT code (2 atoms): 4 s on 16 vCPUs (AMD EPYC).", "HSE06 band edges of a bulk crystal in our DFT code (2 atoms): 8 s on 16 vCPUs (Intel Xeon).", "r²SCAN+rVV10 relaxation of a slab in our DFT code, 5 runs (72 to 264 atoms): 115 to 1,537 s each on 16 vCPUs (AMD EPYC, Intel Xeon).", "r²SCAN+rVV10 single point of a slab in our DFT code, 2 runs (264 atoms): 328 to 485 s each on 60 vCPUs (AMD EPYC, Intel Xeon).", "r²SCAN+rVV10 single point of a slab in our DFT code, 3 runs (72 to 192 atoms): 111 to 401 s each on 16 vCPUs (AMD EPYC, Intel Xeon)."]}